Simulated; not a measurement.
{"formula": "Nb3Mo4", "space_group": "I4/mmm", "property": "orbital make-up of the electronic states", "method": {"name": "r²SCAN, with Löwdin's projections of the states", "program": "our DFT code", "known_error": "In our tests on 61 crystals, our DFT code and VASP agreed within 0.05 eV on a centre and 1 point on a share nine times in ten, but another choice of orbitals often changes a share by 10 to 60% of itself, and typically moves a centre by 0.1 eV, or by 0.3 for an early metal's d and 0.7 for a metal's p."}, "notes": ["Our DFT code projects the states on free atoms' orbitals, made orthogonal by Löwdin's method, and our own script averages over energy, so counts and shares are approximate.", "A shell's centre is the mean energy of the middle 80% of its filled states, over all its element's atoms, and its marks are the means around their 10% and 90% points. Its count includes its share of the bonds, so a formally empty shell has one too.", "Energies are from the Fermi level, and states are counted down to −17 eV. A shell may have gaps between its marks, so its centre is a mean and needn't be a level. Weight in a distant band can pull a mark far out, and the centre too.", "Densities of states are of both spins, and are converged to about 5%, except beside narrow peaks and in dips. Those at the Fermi level are averaged over about 0.1 eV, so beside a steep edge they take in its tail.", "The rest of the states lies in shells that aren't named, such as most elements' outer s, or in no orbital, as between the atoms. Most metals' empty p shells aren't projected on, so their neighbours' counts and shares take in part of that weight."], "caution": "The crystal's structure or ground state is in some doubt; see the notes after the results.", "values": {"filled_shells": {"Nb 4d": {"electrons_per_atom": 4.1, "centre_eV": -2.2, "lower_mark_eV": -3.9, "upper_mark_eV": -0.6}, "Mo 4d": {"electrons_per_atom": 5.2, "centre_eV": -2.2, "lower_mark_eV": -3.9, "upper_mark_eV": -0.7}}, "states_at_the_fermi_level_per_eV_per_atom": 0.54, "mean_states_per_eV_per_atom_in_ranges_from_the_fermi_level": {"−1.5 to 0 eV": 1.17, "−0.3 to 0 eV": 0.57, "0 to 0.3 eV": 0.55, "0 to 1.5 eV": 0.56}, "shares_at_the_fermi_level_percent": {"Mo 4d": 52, "Nb 4d": 29, "the rest": 19}, "states_at_the_fermi_level_per_eV_per_atom_of_its_element": {"Nb 4d": 0.36, "Mo 4d": 0.49}}, "structure": {"cell": {"a": 3.206, "c": 22.523}, "sites": [["Nb", "2a", 0, 0, 0], ["Nb", "4e", 0, 0, 0.1427], ["Mo", "4e", 0, 0, 0.2834], ["Mo", "4e", 0, 0, 0.4279]], "relaxed_in": "r²SCAN", "starting_structure": "a guess, made by putting other elements into another crystal's structure, and relaxing or resizing it with learned potentials"}, "ground_state": {"method": "r²SCAN", "program": "our DFT code", "energy_above_hull_meV_per_atom": 2, "magnetic_order": "none"}, "notes_on_the_results": {"notes": ["Within 1.5 eV of the Fermi level the density of states, per eV and atom and averaged over about 0.1 eV, is highest (1.87) at −0.90 eV. It stays above half of that from −2.63 to −0.43 eV, which reaches beyond those 1.5 eV. Within 1.5 eV of the Fermi level it is lowest (0.35) at +0.45 eV.", "The remaining notes are on the crystal's structure and ground state.", "Learned potentials relaxed some other structures of this formula and put them higher, and DFT didn't calculate them, so one may still be lower."]}, "run_times": {"this_property": ["Our DFT code, r²SCAN single point with density of states (7 atoms, 11×11×11 k-mesh, 21×21×21 k-mesh for the density of states): 27 s on 16 vCPUs (AMD EPYC)."]}}